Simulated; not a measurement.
{"formula": "LaNi10Si2", "space_group": "P4/nmm", "property": "orbital make-up of the electronic states", "method": {"name": "r²SCAN, with Löwdin's projections of the states", "program": "our DFT code", "known_error": "In our tests on 61 crystals, our DFT code and VASP agreed within 0.05 eV on a centre and 1 point on a share nine times in ten, but another choice of orbitals often changes a share by 10 to 60% of itself, and typically moves a centre by 0.1 eV, or by 0.3 for an early metal's d and 0.7 for a metal's p."}, "notes": ["Our DFT code projects the states on free atoms' orbitals, made orthogonal by Löwdin's method, and our own script averages over energy, so counts and shares are approximate.", "A shell's centre is the mean energy of the middle 80% of its filled states, over all its element's atoms, and its marks are the means around their 10% and 90% points. Its count includes its share of the bonds, so a formally empty shell has one too.", "Energies are from the Fermi level, and states are counted down to −12 eV, or −17 for La 5d and Si 3p. A shell may have gaps between its marks, so its centre is a mean and needn't be a level. Weight in a distant band can pull a mark far out, and the centre too.", "Densities of states are of both spins, and are converged to about 5%, except beside narrow peaks and in dips. Those at the Fermi level are averaged over about 0.1 eV, so beside a steep edge they take in its tail.", "The rest of the states lies in shells that aren't named, such as most elements' outer s, or in no orbital, as between the atoms. Most metals' empty p shells aren't projected on, so their neighbours' counts and shares take in part of that weight.", "The d shell of La is wide enough to take in part of the neighbours' states, so its weight in the filled states and at the Fermi level can be too high.", "The f shell of La is empty in the free atom, so its count is mixed in from other states, and its weight in the filled states and at the Fermi level depends much on the projection."], "caution": "The crystal's structure or ground state is in some doubt; see the notes after the results.", "structure": {"origin_choice": 2, "cell": {"a": 8.235, "c": 4.651}, "sites": [["La", "2c", 0.25, 0.25, 0.2062], ["Ni", "4d", 0, 0, 0], ["Ni", "8i", 0.25, 0.015, 0.7227], ["Ni", "8i", 0.25, 0.6061, 0.2314], ["Si", "4e", 0, 0, 0.5]], "relaxed_in": "r²SCAN", "starting_structure": "a guess, made by putting other elements into another crystal's structure, and relaxing or resizing it with learned potentials"}, "values": {"filled_shells": {"La 5d": {"electrons_per_atom": 2.6, "centre_eV": -3.07, "lower_mark_eV": -6.9, "upper_mark_eV": -1.0}, "La 4f": {"electrons_per_atom": 0.3, "centre_eV": -1.99, "lower_mark_eV": -4.3, "upper_mark_eV": -0.5}, "Ni 3d": {"electrons_per_atom": 8.9, "centre_eV": -2.01, "lower_mark_eV": -3.8, "upper_mark_eV": -0.6}, "Si 3p": {"electrons_per_atom": 3.1, "centre_eV": -4.62, "lower_mark_eV": -6.7, "upper_mark_eV": -1.8}}, "states_at_the_fermi_level_per_eV_per_atom": 0.57, "mean_states_per_eV_per_atom_in_ranges_from_the_fermi_level": {"−1.5 to 0 eV": 1.84, "−0.3 to 0 eV": 0.92, "0 to 0.3 eV": 0.62, "0 to 1.5 eV": 0.49}, "shares_at_the_fermi_level_percent": {"Ni 3d": 83, "Si 3p": 5, "La 5d": 2, "La 4f": 1, "the rest": 9}, "states_at_the_fermi_level_per_eV_per_atom_of_its_element": {"La 5d": 0.15, "La 4f": 0.044, "Ni 3d": 0.62, "Si 3p": 0.2}}, "ground_state": {"method": "r²SCAN", "program": "our DFT code", "energy_above_hull_meV_per_atom": 42, "magnetic_order": "antiferromagnetic", "kind_of_order_is_decided_in_this_method": false}, "notes_on_the_results": {"notes": ["Within 1.5 eV of the Fermi level the density of states, per eV and atom and averaged over about 0.1 eV, is highest (2.58) at −0.90 eV. Within 1.5 eV of the Fermi level it is lowest (0.29) at +1.15 eV.", "The remaining notes are on the crystal's structure and ground state.", "The magnetic order is undecided, since the lowest states are too close to rank with confidence. DFT often gives a metal weak moments that the real one lacks, so this one's may not be real."]}, "run_times": {"this_property": ["Our DFT code, r²SCAN single point with density of states (26 atoms, 200 k-points, 896-point k-mesh for the density of states, spin-polarised): 9.3 min on 16 vCPUs (Intel Xeon)."]}}